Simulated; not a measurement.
{"reaction": "ScCl3 + H2O2 → Sc(OOH)Cl2 + HCl", "what": "Protolysis in the gas: the OOH of H2O2 takes the place of Cl on Sc, and that leaves with its H.", "about": "One reaction of two uncharged molecules in the gas. The first is a precursor for atomic layer or chemical vapour deposition, a fragment of one or the product of its earlier exchanges, and the other a co-reactant, etchant, by-product or radical that it may meet. Such reactions run where doses overlap, and are only analogues of those on a surface. The reaction was listed by rule, so the same pair may react faster in another way, and its molecules may never have been made. Each is taken as a monomer, though some, such as BH3 and many of Al's, dimerise. Formulas show which atoms are joined, and no multiple bonds.", "method": {"program": "PySCF 2.15.1, in Gaussian basis sets with density fitting. Elements beyond Kr have scalar-relativistic core potentials, and lighter ones no relativity.", "search": "The learned potential OrbMol-v2 searched each molecule's shapes, conformers and spins. It sought the path from random guesses with the bonds half made, and by drawing the free molecules together, and followed each saddle down on both sides. Isomers of one complex are taken to interconvert freely.", "structures": "The lowest few forms of each molecule and the lowest path's saddles were relaxed in ωB97X-D3(BJ), in def2-TZVP with def2-SVP on C and H. So were that path's intermediates, and the reactants' complex and the deepest one where the potential binds them by over 34 kJ/mol, in one whole spin. That functional also gave the harmonic vibrations (by finite differences), the dipoles, the Mayer bond orders and the Hirshfeld charges, whose free atoms are spherical, spin-restricted Hartree–Fock ones.", "energies": "Single points on those structures in def2-TZVPD, with no counterpoise correction. ωB97M-V is the main method, and each molecule has the spin that is lowest in it. Open shells are unrestricted, and so is a singlet saddle, pair's complex or molecule with a partly filled d shell, where ωB97X-D3(BJ) finds that lower. Those states were tested for stability only in that functional, from which the others start. The d⁰ molecules of Cr, Ru and Os were tested too, unless a doubt says otherwise, but are taken as open shells only where all four functionals prefer that by 8 kJ/mol or more, since exact exchange favours it. Other singlet molecules are restricted and untested. r²SCAN has no exact exchange, and usually puts barriers too low. Spin–orbit coupling is left out, but for the levels of free O, OH and halogen atoms, which are from separate first-order PBE0 runs in our DFT code.", "CCSD(T)": "On restricted Hartree–Fock orbitals with a frozen core, in def2-TZVPP, plus MP2's change on going to def2-QZVPP. It isn't extrapolated to a complete basis. Transition metals' outer s and p shells, and the d shells of Ga to Br and In to I, are correlated in these valence bases with no counterpoise correction, which overbinds their saddles and complexes (by up to 26 kJ/mol, or 39%, in a few tests in MP2).", "thermal_terms": "Ideal gases at 1 bar, of rigid rotors with unscaled harmonic vibrations, each in one conformer. The entropy of modes under about 100 cm⁻¹ is damped by Grimme's formula. All the methods share these terms.", "rates": "Transition-state theory from the free reactants over each saddle, with Eckart's tunnelling. That is in series with their meeting, as hard spheres 5 Å across, and with the products' parting, by detailed balance with such a meeting (or for a single product, with its falling apart at kT/h). They're forward rates, in the limit of high pressure, with any complex in a steady state. An error of 10 kJ/mol changes one eightfold at 300 °C. The shared entropies' error can be tenfold too, and isn't in the spread."}, "known_errors": ["Against measurements on small molecules, ωB97M-V missed three of our five marks. Its reaction enthalpies are off by 7 kJ/mol on average (8%) in 27 cases with no transition metal, which passed, and by 20 (24%) in 14 with one, which missed. Its 16 rates of abstraction are off threefold on average, which passed. Its 12 other rates are off twentyfold, and their changes between like cases by 106%, which missed. The worst are its only two of transition metals: Ti(NMe2)4 with NH3 is ten million times too slow, for no known reason, and Fe(CO)4 with H2, which changes spin, 20,000 times too fast. Its 20 activation energies are off by 7 kJ/mol (42%), which missed. In that order CCSD(T), which lacks that Ti case, is off by 6%, 16%, elevenfold, eightfold and 21%. Four more cases have no calculated rate. Nearly all the rates are of silanes and germanes, and none is of Mo, W, Ru, Rh or Ir, nor of an exchange between centres, a silylation, an addition to an oxo or a transfer of O.", "In 47 random cases with a rate, most of them small, a separate search from other random starts gave one over ten times higher in 1 (2%), by 300,000 times, and over ten times lower in 2.", "DFT refines only the potential's lowest saddle for a stage, unless that fails. "], "molecules": {"ScCl3": {"spin": "singlet", "reacting_bonds": ["Sc–Cl 2.27 Å, order 1.09"], "charges_e": ["Sc +0.70"], "dipole_D": 0.01, "symmetry_number": 6}, "H2O2": {"spin": "singlet", "reacting_bonds": ["H–O 0.97 Å, order 0.98"], "dipole_D": 1.85, "symmetry_number": 2}, "Sc(OOH)Cl2": {"spin": "singlet", "reacting_bonds": ["Sc–O 1.94 Å, order 0.79; summed over that group's 2 donor atoms, 1.21"], "charges_e": ["Sc +0.67"], "dipole_D": 2.75, "symmetry_number": 1}, "HCl": {"spin": "singlet", "reacting_bonds": ["H–Cl 1.28 Å, order 0.99"], "dipole_D": 1.26, "symmetry_number": 1}}, "reaction_enthalpy_at_298_K_kJ_mol": {"ωB97M-V": -17.3, "PW6B95-D3(BJ)": -14.6, "PBE0-D3(BJ)": -11.6, "r²SCAN-D4": -21.4, "CCSD(T)": -20.9, "range": "9.8 kJ/mol, 57% of their mean size", "signs": "agree"}, "of_which_zero_point_kJ_mol": -8.9, "reaction_entropy_at_298_K_J_mol_K": -9.6, "ωB97M-V_reaction_free_energy_at_1_bar_kJ_mol": {"100 °C": -13.7, "200 °C": -12.8, "300 °C": -12.2, "400 °C": -11.6}, "paths": [{"whole_spin": "singlet", "tries": 72, "path": "The lowest found. A lower one may exist.", "stages": [{"no_barrier": "On the potential the free products can fall together into the reactants' complex with no barrier. ωB97X-D3(BJ) single points at 20 places on that approach, from +0 to -118 kJ/mol over those molecules in their lowest spins, show none over 4 kJ/mol, though one between two of them wouldn't show, and that functional and basis tend to bind more than ωB97M-V does."}], "lowest_complexes_found": [{"what": "the reactants' complex", "enthalpy_over_the_free_reactants_at_298_K_kJ_mol": {"ωB97M-V": -113.3, "PW6B95-D3(BJ)": -107.7, "PBE0-D3(BJ)": -111.2, "r²SCAN-D4": -114.7, "range": "7.0 kJ/mol, 6% of their mean size", "signs": "agree"}, "entropy_at_298_K_J_mol_K": -145.1, "parting": ["Sc–Cl 2.32 Å, order 0.93", "H–O 0.99 Å, order 0.92"], "forming": ["Sc–O 2.18 Å, order 0.33; summed over that group's 2 donor atoms, 0.37", "H–Cl 2.30 Å, order 0.09"], "charge_on_the_first_reactants_atoms_e": -0.21}]}], "rates": {"no_saddle": "The methods enter only by the reaction's free energy, so their agreement says nothing of the rate's error.", "°C": [100, 200, 300, 400], "log10_rate_constant_cm3_per_molecule_and_s": {"ωB97M-V": [-9.4, -9.3, -9.3, -9.3], "PW6B95-D3(BJ)": [-9.4, -9.4, -9.3, -9.3], "PBE0-D3(BJ)": [-9.4, -9.4, -9.4, -9.4], "r²SCAN-D4": [-9.4, -9.3, -9.3, -9.3], "CCSD(T)": [-9.4, -9.3, -9.3, -9.3], "range": [0.0, 0.1, 0.1, 0.1]}, "ωB97M-V_log10_chance_per_collision": [0.0, 0.0, 0.0, -0.1], "ωB97M-V_limited_at_300_°C_by": "the reactants' meeting, so this is only a ceiling, and the need to line up can make the real rate far lower"}, "run_times": ["search over shapes, conformers and spins, with the learned potential OrbMol-v2, 4 runs (2 to 6 atoms): 10 to 16 s each on 4 vCPUs (AMD EPYC).", "ωB97X-D3(BJ) relaxations and vibrations, and single points in four functionals, in PySCF, 2 runs (4 to 6 atoms): 77 to 179 s each on 8 vCPUs (AMD EPYC).", "ωB97X-D3(BJ) relaxations and vibrations, and single points in four functionals, in PySCF, 2 runs (2 to 4 atoms): 8 to 23 s each on 4 vCPUs (AMD EPYC).", "search for a reaction's path, with the learned potential OrbMol-v2 (8 atoms): 138 s on 16 vCPUs (AMD EPYC).", "ωB97X-D3(BJ) single points along a path, in PySCF (8 atoms): 221 s on 8 vCPUs (AMD EPYC).", "ωB97X-D3(BJ) relaxation of a complex, its vibrations, and single points in four functionals, in PySCF (8 atoms): 498 s on 8 vCPUs (AMD EPYC).", "CCSD(T) in a triple-zeta basis, and MP2 in that and a quadruple-zeta one, in PySCF, 2 runs (4 to 6 atoms): 182 to 467 s each on 8 vCPUs (AMD EPYC).", "CCSD(T) in a triple-zeta basis, and MP2 in that and a quadruple-zeta one, in PySCF, 2 runs (2 to 4 atoms): 4 to 10 s each on 4 vCPUs (AMD EPYC)."]}